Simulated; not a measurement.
{"material": "perovskite BaTiO₃ with 4 K for Ba and 4 Nb for Ti in 8 formula units, with its cations in a quasi-random order, stress-free", "wanted": "its energy against competing phases", "series": ["perovskite ATiO₃ with 4 K for A and 4 Nb for Ti in 8 formula units, with its cations in a quasi-random order, stress-free: A changes", "perovskite BaTiO₃ with 4 K for Ba and 4 M for Ti in 8 formula units, with its cations in a quasi-random order, stress-free: M changes", "perovskite BaTiO₃ with 4 K for Ba in 8 formula units, made neutral, with its cations in a quasi-random order, stress-free: what makes it neutral changes", "perovskite BaTiO₃ with n times 1 K for Ba and 1 Nb for Ti, with its cations in a quasi-random order, stress-free: the share changes", "perovskite BaTiO₃ with 4 M for Ba and 4 Nb for Ti in 8 formula units, with its cations in a quasi-random order, stress-free: M changes"], "method": "Plane-wave PAW DFT in VASP 6.6.1 (a patched build, r10), at 0 K and without spin, in a neutral periodic cell, Ba₄K₄Ti₄Nb₄O₂₄. It has a cutoff of 600 eV, mostly the GW potentials, a correction for Pulay stress, and 8 k-points, moved a quarter of a step off Γ. Its cations' order is the one in that cell whose pair correlations are nearest to a random alloy's. The learned potential PET-MAD searched for distortions from 34 shaken starts, and PBEsol relaxed its lowest 3 minima and went on from the lowest. As the cell repeats, its added K and Nb atoms form an endless network of sites under 4 Å apart. Each functional relaxed the atoms and the lattice itself, and went on downhill wherever a vibration at Γ was unstable, alone or with a strain, whose stiffness was taken from the learned potential. So only distortions with this cell's period were tried. PBEsol then relaxed the cell again from forms in which some or all of its oppositely polarised chains of octahedra were made parallel. None ended in another form of this phase that was clearly lower. Each other phase has its own search and relaxations, in a cell and on a k-mesh of its own. HSE06's energies are for the r²SCAN+rVV10 structures, as PBEsol's on a fine k-mesh plus the hybrid's change from it on a coarse one.", "definitions": "A formula unit is that of the undoped host, BaTiO₃, with its share of any added or missing atoms. Energies have no zero-point or thermal part, and no surfaces. A cell's framework is the bonds of the cations on Ti's sites, up to 1.3 times each one's mean length. The cell counts as its phase while it keeps most of the ideal framework's bonds, gains few others, and keeps roughly its shape, so it may be tilted, distorted, or rebuilt around a dopant. Coordinations are Hoppe's effective ones. Other compounds of these elements, which weren't tried, may lie lower.", "known_errors": ["These energies have no check against measurements for such oxides.", "In four cases, finer k-meshes moved these energies by up to 1.5 meV per formula unit (6% of that difference), and HSE06's by up to 4 meV (1% of that one).", "A doped cell is one arrangement, and not an average over them. So the arrangement, and the cell's shape, can decide the sign of a change, and of a trend with the share.", "The learned potential slightly favours polar forms. Of the first 135 cells that were searched again from another seed, two ended lower, by 1 and 4 meV per formula unit. "], "a_formula_unit_could_split_into": {"perovskite BaTiO₃": 0.5, "perovskite KNbO₃": 0.5}, "its energy over the compounds into which it could split, in meV per formula unit": {"r²SCAN+rVV10": 59.8, "PBEsol": 46.9, "LDA": 53.6, "HSE06": 52.4, "methods_agree_on_the_sign": "yes"}, "each_phase_in_r²SCAN+rVV10": {"perovskite": {"space_group": "Cc", "a_b_c_A": [4.012, 4.012, 4.004], "volume_per_formula_unit_A3": 64.44, "mean_bond_A_and_coordination": {"Ba": [2.821, 11.9], "K": [2.842, 11.9], "Ti": [1.938, 4.8], "Nb": [1.987, 5.8]}, "framework's_bonds": {"ideal": 48, "lost": 0, "new": 0}, "largest_shift_from_an_ideal_site_A": 0.22, "HSE06_gap_eV": 3.06}, "perovskite BaTiO₃": {"space_group": "R3m", "a_b_c_A": [4.005, 4.005, 4.007], "volume_per_formula_unit_A3": 64.27, "mean_bond_A_and_coordination": {"Ba": [2.829, 11.9], "Ti": [1.952, 5.1]}, "framework's_bonds": {"ideal": 24, "lost": 0, "new": 0}, "largest_shift_from_an_ideal_site_A": 0.19, "HSE06_gap_eV": 3.87}, "perovskite KNbO₃": {"space_group": "R3m", "a_b_c_A": [4.007, 4.007, 4.006], "volume_per_formula_unit_A3": 64.34, "mean_bond_A_and_coordination": {"K": [2.828, 11.8], "Nb": [1.969, 5.4]}, "framework's_bonds": {"ideal": 24, "lost": 0, "new": 0}, "largest_shift_from_an_ideal_site_A": 0.18, "HSE06_gap_eV": 3.57}}, "run_times": ["a search with the learned potential PET-MAD, 3 runs (20 to 40 atoms): 81 to 271 s each on 16 vCPUs (AMD EPYC, Intel Xeon).", "PBEsol relaxation in VASP, 7 runs (40 atoms): 206 to 1,245 s each on 32 vCPUs (AMD EPYC, Intel Xeon).", "PBEsol forces on displaced atoms in VASP, 7 runs (40 atoms): 1,431 to 3,586 s each on 32 vCPUs (AMD EPYC, Intel Xeon).", "r²SCAN+rVV10 relaxation in VASP, 2 runs (40 atoms): 1,133 to 2,008 s each on 32 vCPUs (AMD EPYC).", "PBEsol permittivity and Born charges by perturbation theory in VASP, 2 runs (40 atoms): 3,749 to 5,013 s each on 32 vCPUs (AMD EPYC, Intel Xeon).", "r²SCAN+rVV10 forces on displaced atoms in VASP, 5 runs (40 atoms): 1,101 to 1,763 s each on 32 vCPUs (AMD EPYC).", "r²SCAN+rVV10 relaxation under constant forces in VASP, 5 runs (40 atoms): 1,121 to 2,038 s each on 32 vCPUs (AMD EPYC, Intel Xeon).", "PBEsol relaxation under constant forces in VASP, 2 runs (40 atoms): 1,025 to 1,074 s each on 32 vCPUs (AMD EPYC).", "LDA relaxation in VASP (40 atoms): 1,111 s on 32 vCPUs (AMD EPYC).", "LDA forces on displaced atoms in VASP, 4 runs (40 atoms): 670 to 1,826 s each on 32 vCPUs (AMD EPYC, Intel Xeon).", "LDA permittivity and Born charges by perturbation theory in VASP (40 atoms): 1,642 s on 32 vCPUs (AMD EPYC).", "LDA relaxation under constant forces in VASP, 2 runs (40 atoms): 475 to 956 s each on 32 vCPUs (AMD EPYC).", "r²SCAN+rVV10 levels on a fine mesh in VASP (40 atoms): 1,353 s on 32 vCPUs (Intel Xeon).", "PBEsol levels on a fine mesh in VASP, 2 runs (40 atoms): 614 to 1,831 s each on 32 vCPUs (AMD EPYC, Intel Xeon).", "LDA levels on a fine mesh in VASP (40 atoms): 934 s on 32 vCPUs (AMD EPYC).", "HSE06 single point in VASP, 3 runs (20 to 40 atoms): 338 to 1,091 s each on 32 vCPUs (AMD EPYC).", "dielectric-dependent hybrid single point in VASP (40 atoms): 1,097 s on 32 vCPUs (Intel Xeon).", "PBEsol relaxation in VASP, 10 runs (20 atoms): 113 to 534 s each on 16 vCPUs (AMD EPYC, Intel Xeon).", "PBEsol forces on displaced atoms in VASP, 4 runs (20 atoms): 677 to 854 s each on 16 vCPUs (AMD EPYC).", "r²SCAN+rVV10 relaxation in VASP, 3 runs (20 atoms): 628 to 1,376 s each on 16 vCPUs (AMD EPYC, Intel Xeon).", "PBEsol permittivity and Born charges by perturbation theory in VASP, 3 runs (20 atoms): 588 to 1,120 s each on 16 vCPUs (AMD EPYC, Intel Xeon).", "r²SCAN+rVV10 forces on displaced atoms in VASP, 4 runs (20 atoms): 716 to 906 s each on 16 vCPUs (AMD EPYC).", "LDA relaxation in VASP, 4 runs (20 atoms): 174 to 500 s each on 16 vCPUs (AMD EPYC, Intel Xeon).", "LDA forces on displaced atoms in VASP, 2 runs (20 atoms): 547 to 559 s each on 16 vCPUs (AMD EPYC).", "PBEsol levels on a fine mesh in VASP, 2 runs (20 atoms): 246 to 291 s each on 16 vCPUs (AMD EPYC).", "r²SCAN+rVV10 relaxation under constant forces in VASP, 2 runs (20 atoms): 735 to 1,046 s each on 16 vCPUs (AMD EPYC).", "PBEsol relaxation under constant forces in VASP, 2 runs (20 atoms): 197 to 232 s each on 16 vCPUs (AMD EPYC).", "LDA permittivity and Born charges by perturbation theory in VASP (20 atoms): 540 s on 16 vCPUs (AMD EPYC).", "LDA relaxation under constant forces in VASP, 2 runs (20 atoms): 206 to 483 s each on 16 vCPUs (AMD EPYC)."]}